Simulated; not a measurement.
{"material": "Fm-3m Cs₂TeCl₆(100) on Fm-3m RbBr(100)", "family": "junctions of semiconductors and insulators", "design": {"substrate": "RbBr", "film": "Cs2TeCl6", "fit": 1}, "method": "One abrupt interface between two stoichiometric slabs in vacuum, at 0 K, with the film strained to the substrate. Indices are on the axes of each space group's standard setting. Each crystal was relaxed beforehand in r²SCAN+rVV10 in VASP. The learned potential PET-MAD ranked its faces and endings, and with D3 chose the arrangement, and but for magnetic metals and some other magnets set the film's thinning and inner displacements and each slab's far face, which DFT holds as they are. r²SCAN+rVV10 in our DFT code (PAW, 480 eV, dipole correction) relaxed up to 6 Å on each side of the interface, and the same atoms of each slab alone, for up to three pairs of endings. The values are those of the pair with the highest work of separation less the cost of its two cuts, which is the potential's less what the bare slabs gain in DFT. Band edges are those of the unstrained bulk crystals in HSE06, plus any spin–orbit shift from r²SCAN in VASP, lined up by the atoms' potentials in each slab's middle, and followed to the interface along any field there.", "check_against_measurements": {"summary": "The valence offsets were compared with published measurements on 103 pairs, whatever face was measured, and the conduction offsets on 40, many of them derived from measured gaps. They were 0.91 and 0.93 eV off (root mean square). Half of the valence offsets were within 0.38 eV, but 19 missed by over 1 eV, and the worst by 3.9 eV. Sorted afterwards, those with a face that is said to be made neutral by a partly filled plane, or with a warning of a field, did no better than predicting no change, and those with a gap of over 6 eV were about 1.2 eV off. The work and the dipole are unchecked. About a fifth of the library was added after this comparison: most of its magnets, ordered alloys and semimetals, every crystal of over 24 atoms, and those with Pr, Nd or a noble gas.", "properties": {"valence offset": {"bar": "missed, with a mean error in a change of 0.92 eV, against a bar of 0.35 and 1.76 for predicting no change", "least_change_taken_as_resolved": "0.95 eV"}, "conduction offset": {"bar": "missed, with a mean error in a change of 0.70 eV, against a bar of 0.35 and 1.42 for predicting no change", "least_change_taken_as_resolved": "0.95 eV"}}}, "known_limit": "Our DFT code often warns that a k-mesh, which is shifted off Γ, lacks the crystal's symmetry. For 107 bulk crystals with that warning, the HSE06 gaps were within 0.1 eV of VASP's. Its effect on the slabs is untested.", "warnings": ["Nothing tests how far the two crystals would react in time, or whether this interface could be grown. Other faces, endings or oxygen contents can give very different values."], "caution": "Some of these results are doubtful; see the notes after them.", "substrate": {"formula": "RbBr", "space_group": "Fm-3m", "lattice_lengths_A": [6.857, 6.857, 6.857], "face": "(100)", "cells_in_the_ending": 1, "outer_planes_before_relaxing": "RbBr, RbBr at 3.4 Å", "on_the_relaxed_bare_face": "each element's outermost atom lies at a depth of 0.0 Å for Br and 0.0 Å for Rb", "hse06_gap_eV": 5.36, "r2scan_rvv10_gap_without_spin_orbit_coupling_eV": 4.85, "spin_orbit_coupling_included": true, "bare_ionisation_energy_eV": 6.38, "bare_electron_affinity_eV": 1.02}, "film": {"formula": "Cs2TeCl6", "space_group": "Fm-3m", "lattice_lengths_A": [10.383, 10.383, 10.383], "face": "(100)", "cells_in_the_ending": 1, "outer_planes_before_relaxing": "CsCl, TeCl₄ at 2.6 Å (the cut goes through a plane of Cs₂Cl₂, and leaves it partly filled, with CsCl)", "on_the_relaxed_bare_face": "each element's outermost atom lies at a depth of 0.0 Å for Cl, 0.5 Å for Cs and 2.6 Å for Te", "note": "The lattice lengths are the unstrained crystal's, and the bare levels the strained film's.", "hse06_gap_eV": 3.19, "r2scan_rvv10_gap_without_spin_orbit_coupling_eV": 2.78, "spin_orbit_coupling_included": true, "bare_ionisation_energy_eV": 5.75, "bare_electron_affinity_eV": 2.56}, "fit": "2 cells of Cs₂TeCl₆(100) on 5 of RbBr(100), with [010] along [01-3], in 117.5 Å² and 132 atoms; the film is strained by +4.4% and +4.4% in the plane and −3.8% along its normal", "values": {"valence_offset_eV": 0.32, "conduction_offset_eV": -1.85, "work_of_separation_J_per_m2": 0.13, "shortest_distance_across_A": 3.51, "interface_dipole_eV": -0.31, "alignment": "straddling (type I), with the lower conduction edge in Cs₂TeCl₆ and the higher valence edge in Cs₂TeCl₆"}, "standard_errors": {}, "definitions": {"valence_offset_eV": "The film's valence edge less the substrate's.", "conduction_offset_eV": "The film's conduction edge less the substrate's.", "work_of_separation_J_per_m2": "The energy to part the interface into two relaxed slabs, with the film still strained.", "shortest_distance_across_A": "The shortest distance between an atom of the substrate and one of the film.", "interface_dipole_eV": "How far joining raises the film's levels against the substrate's, from where a common vacuum level puts them."}, "search": ["the learned potential PET-MAD, with D3's dispersion, relaxed 32 placings, and has a work of separation of 0.15 J/m² for this one", "RbBr ends, before relaxing and in one cell of its face, in RbBr, RbBr at 3.4 Å", "Cs₂TeCl₆ ends, before relaxing and in one cell of its face, in CsCl, TeCl₄ at 2.6 Å (the cut goes through a plane of Cs₂Cl₂, and leaves it partly filled, with CsCl)"], "other_endings": [], "bonding": "shortest distance across 3.51 Å (Cl–Rb, the film's atom first); contacts within 1.17 times their covalent radii and 0.7 Å of both atoms' shortest: Cl–Rb 3.4 per nm² at 3.51–3.69 Å, Cs–Br 1.7 per nm² at 3.59–3.61 Å, Cs–Rb 1.7 per nm² at 3.96–4.01 Å", "structure": {"cell_A": [[4.848, 9.697, 0.0], [-9.697, 4.848, 0.0], [0.0, 0.0, 53.76]], "symbols": "Rb Br Rb Br Rb Br Rb Br Rb Br Rb Br Rb Br Rb Br Rb Br Rb Br Rb Br Rb Br Rb Br Rb Br Rb Br Rb Br Rb Br Rb Br Rb Br Rb Br Rb Br Rb Br Rb Br Rb Br Rb Br Rb Br Rb Br Rb Br Rb Br Rb Br Cs Cl Te Cl Cl Cl Cl Cl Cs Cs Cl Te Cl Cl Cl Cl Cl Cs Cs Cl Te Cl Cl Cl Cl Cl Cs Cs Cl Te Cl Cl Cl Cl Cl Cs Cs Cl Te Cl Cl Cl Cl Cl Cs Cs Cl Te Cl Cl Cl Cl Cl Cs Cs Cl Te Cl Cl Cl Cl Cl Cs Cs Cl Te Cl Cl Cl Cl Cl Cs", "substrate_atoms": 60, "positions_from_the_learned_potential_A": [[-2.42, 7.27, 6.77], [-4.85, 4.85, 6.77], [-4.84, 4.86, 10.18], [-2.43, 7.27, 10.19], [-2.42, 7.27, 13.62], [-4.85, 4.85, 13.62], [-4.85, 4.85, 17.05], [-2.42, 7.27, 17.05], [-2.44, 7.24, 20.51], [-4.89, 4.83, 20.45], [-5.1, 4.68, 23.84], [-2.66, 7.12, 23.87], [-2.42, 12.12, 6.77], [-4.85, 9.7, 6.77], [-4.84, 9.71, 10.18], [-2.43, 12.12, 10.19], [-2.42, 12.12, 13.62], [-4.85, 9.7, 13.62], [-4.85, 9.7, 17.05], [-2.42, 12.12, 17.05], [-2.43, 12.08, 20.44], [-4.86, 9.68, 20.4], [-4.87, 9.68, 23.77], [-2.5, 11.95, 23.76], [-7.27, 7.27, 6.77], [4.85, 9.7, 6.77], [-9.69, 4.86, 10.18], [-7.28, 7.27, 10.19], [-7.27, 7.27, 13.62], [0.0, 0.0, 13.62], [0.0, 0.0, 17.05], [-7.27, 7.27, 17.05], [-7.3, 7.29, 20.45], [-9.69, 4.85, 20.47], [-9.49, 4.97, 23.9], [-7.24, 7.42, 23.78], [2.42, 7.27, 6.77], [-0.0, 4.85, 6.77], [0.01, 4.86, 10.18], [2.42, 7.27, 10.19], [2.42, 7.27, 13.62], [0.0, 4.85, 13.62], [0.0, 4.85, 17.05], [2.42, 7.27, 17.05], [2.42, 7.27, 20.51], [-0.02, 4.86, 20.56], [0.03, 4.92, 24.24], [2.58, 7.38, 23.89], [-2.42, 2.42, 6.77], [-0.0, 9.7, 6.77], [0.01, 9.71, 10.18], [-2.43, 2.42, 10.19], [-2.42, 2.42, 13.62], [0.0, 9.7, 13.62], [0.0, 9.7, 17.05], [-2.42, 2.42, 17.05], [-2.43, 2.42, 20.64], [-0.01, 9.67, 20.54], [-0.09, 9.58, 24.15], [-2.46, 2.4, 24.13], [-1.38, 10.91, 46.56], [-2.59, 2.44, 46.99], [-2.59, 2.43, 44.41], [-1.41, 4.71, 44.35], [1.08, 9.85, 44.36], [-4.9, 3.55, 44.36], [-0.28, 1.31, 44.36], [-2.59, 2.43, 41.88], [-3.8, 6.07, 41.93], [-1.38, 10.91, 41.8], [-7.44, 4.86, 41.9], [-7.44, 4.86, 39.35], [1.02, 9.56, 39.34], [-1.36, 5.0, 39.35], [-0.02, 1.2, 39.35], [-5.16, 3.67, 39.35], [-7.44, 4.86, 36.81], [-1.38, 10.92, 36.85], [-3.8, 6.07, 36.85], [-2.59, 2.43, 36.89], [-2.59, 2.43, 34.35], [-1.4, 4.71, 34.35], [1.06, 9.85, 34.35], [-4.87, 3.62, 34.35], [-0.31, 1.25, 34.35], [-2.59, 2.43, 31.79], [-3.83, 6.07, 31.93], [-1.37, 10.97, 31.8], [-7.45, 4.86, 31.76], [-7.42, 4.86, 29.24], [1.01, 9.55, 29.42], [-1.35, 5.0, 29.39], [-0.05, 1.1, 29.27], [-5.1, 3.78, 29.34], [-7.32, 4.87, 26.62], [-3.74, 6.2, 27.22], [1.05, 3.64, 46.56], [-5.02, 9.71, 46.99], [-5.02, 9.71, 44.41], [-3.83, 11.98, 44.35], [-6.2, 7.43, 44.36], [2.37, 5.97, 44.36], [-2.71, 8.59, 44.36], [-5.01, 9.7, 41.88], [3.47, 8.49, 41.93], [1.05, 3.64, 41.8], [-0.17, 7.28, 41.9], [-0.17, 7.28, 39.35], [-6.25, 7.14, 39.34], [-3.78, 12.27, 39.35], [-2.44, 8.47, 39.35], [2.11, 6.1, 39.35], [-0.17, 7.28, 36.81], [1.04, 3.65, 36.85], [3.47, 8.49, 36.85], [-5.01, 9.71, 36.89], [-5.01, 9.7, 34.35], [-3.83, 11.98, 34.35], [-6.21, 7.43, 34.35], [2.41, 6.04, 34.35], [-2.73, 8.52, 34.35], [-5.02, 9.71, 31.79], [3.52, 8.5, 31.91], [1.03, 3.58, 31.8], [-0.17, 7.26, 31.85], [-0.17, 7.28, 29.37], [-6.29, 7.16, 29.34], [-3.7, 12.25, 29.3], [-2.45, 8.44, 29.43], [2.1, 6.1, 29.44], [-0.13, 7.29, 26.71], [3.39, 8.35, 27.26]], "relaxed_positions_A": [[-2.42, 7.27, 6.77], [-4.85, 4.85, 6.77], [-4.84, 4.86, 10.18], [-2.43, 7.27, 10.19], [-2.42, 7.27, 13.62], [-4.85, 4.85, 13.62], [-4.85, 4.85, 17.05], [-2.42, 7.27, 17.05], [-2.45, 7.25, 20.48], [-4.88, 4.82, 20.44], [-5.08, 4.68, 23.79], [-2.65, 7.12, 23.88], [-2.42, 12.12, 6.77], [-4.85, 9.7, 6.77], [-4.84, 9.71, 10.18], [-2.43, 12.12, 10.19], [-2.42, 12.12, 13.62], [-4.85, 9.7, 13.62], [-4.85, 9.7, 17.05], [-2.42, 12.12, 17.05], [-2.44, 12.08, 20.42], [-4.87, 9.69, 20.41], [-4.88, 9.69, 23.77], [-2.52, 11.99, 23.77], [-7.27, 7.27, 6.77], [4.85, 9.7, 6.77], [-9.69, 4.86, 10.18], [-7.28, 7.27, 10.19], [-7.27, 7.27, 13.62], [0.0, 0.0, 13.62], [0.0, 0.0, 17.05], [-7.27, 7.27, 17.05], [-7.29, 7.29, 20.43], [-9.69, 4.85, 20.46], [-9.53, 4.97, 23.83], [-7.23, 7.37, 23.78], [2.42, 7.27, 6.77], [-0.0, 4.85, 6.77], [0.01, 4.86, 10.18], [2.42, 7.27, 10.19], [2.42, 7.27, 13.62], [0.0, 4.85, 13.62], [0.0, 4.85, 17.05], [2.42, 7.27, 17.05], [2.41, 7.28, 20.49], [-0.02, 4.85, 20.58], [0.02, 4.91, 24.13], [2.55, 7.38, 23.89], [-2.42, 2.42, 6.77], [-0.0, 9.7, 6.77], [0.01, 9.71, 10.18], [-2.43, 2.42, 10.19], [-2.42, 2.42, 13.62], [0.0, 9.7, 13.62], [0.0, 9.7, 17.05], [-2.42, 2.42, 17.05], [-2.44, 2.41, 20.59], [-0.01, 9.67, 20.57], [-0.11, 9.58, 24.1], [-2.46, 2.39, 24.1], [-1.37, 10.92, 46.51], [-2.58, 2.44, 46.95], [-2.58, 2.44, 44.37], [-1.39, 4.71, 44.31], [1.09, 9.85, 44.31], [-4.89, 3.55, 44.31], [-0.27, 1.32, 44.32], [-2.58, 2.43, 41.83], [-3.79, 6.07, 41.88], [-1.37, 10.91, 41.76], [-7.43, 4.86, 41.86], [-7.43, 4.86, 39.31], [1.03, 9.56, 39.3], [-1.35, 5.0, 39.31], [-0.01, 1.2, 39.3], [-5.15, 3.67, 39.3], [-7.43, 4.86, 36.77], [-1.37, 10.92, 36.81], [-3.79, 6.07, 36.81], [-2.58, 2.44, 36.85], [-2.58, 2.43, 34.31], [-1.39, 4.71, 34.31], [1.08, 9.85, 34.31], [-4.85, 3.62, 34.31], [-0.3, 1.25, 34.31], [-2.58, 2.43, 31.77], [-3.83, 6.07, 31.87], [-1.37, 10.97, 31.77], [-7.43, 4.86, 31.79], [-7.41, 4.86, 29.26], [1.01, 9.56, 29.44], [-1.32, 5.01, 29.42], [-0.02, 1.13, 29.3], [-5.1, 3.75, 29.34], [-7.37, 4.86, 26.67], [-3.71, 6.17, 27.2], [1.06, 3.64, 46.51], [-5.01, 9.72, 46.95], [-5.0, 9.71, 44.37], [-3.82, 11.98, 44.31], [-6.19, 7.43, 44.31], [2.39, 5.98, 44.31], [-2.69, 8.59, 44.32], [-5.0, 9.7, 41.83], [3.49, 8.5, 41.88], [1.06, 3.64, 41.76], [-0.16, 7.28, 41.86], [-0.15, 7.28, 39.31], [-6.24, 7.14, 39.3], [-3.77, 12.28, 39.31], [-2.43, 8.47, 39.3], [2.13, 6.1, 39.3], [-0.15, 7.28, 36.77], [1.06, 3.65, 36.81], [3.48, 8.49, 36.81], [-5.0, 9.71, 36.85], [-5.0, 9.71, 34.31], [-3.82, 11.99, 34.31], [-6.2, 7.43, 34.31], [2.42, 6.05, 34.31], [-2.72, 8.52, 34.31], [-5.0, 9.71, 31.77], [3.53, 8.51, 31.87], [1.05, 3.59, 31.77], [-0.17, 7.28, 31.88], [-0.15, 7.28, 29.39], [-6.27, 7.15, 29.35], [-3.72, 12.26, 29.33], [-2.44, 8.43, 29.43], [2.14, 6.13, 29.46], [-0.12, 7.28, 26.75], [3.39, 8.41, 27.22]], "largest_force_eV_per_A": 0.05}, "notes_on_the_results": {"warnings": ["Cs₂TeCl₆'s bare levels, and so the dipole, are those of its partly filled plane, and may be far from a real surface's. So may the line-up, where the crystals hardly bond."]}, "run_times": ["structure search with the learned potential PET-MAD and D3 (132 atoms): 157 s on 16 vCPUs (Intel Xeon).", "r²SCAN+rVV10 potentials and edges of a bulk crystal in our DFT code, 2 runs (2 to 9 atoms): 4 to 7 s each on 16 vCPUs (AMD EPYC).", "HSE06 band edges of a bulk crystal in our DFT code, 2 runs (2 to 9 atoms): 5 to 10 s each on 16 vCPUs (AMD EPYC).", "r²SCAN+rVV10 relaxation of a slab in our DFT code, 3 runs (60 to 132 atoms): 22 to 288 s each on 16 vCPUs (AMD EPYC, Intel Xeon).", "r²SCAN+rVV10 single point of a slab in our DFT code, 3 runs (60 to 132 atoms): 25 to 116 s each on 16 vCPUs (Intel Xeon)."]}